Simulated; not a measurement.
{"formula": "LaScTe3", "space_group": "Pnma", "property": "effective masses", "method": {"name": "r²SCAN+rVV10 without spin–orbit coupling or phonons, as the bare bands' conductivity masses, averaged over each edge's carriers at 300 K", "program": "The DFT code and BoltzTraP2 26.3.1", "known_error": "In our tests against HSE06 with spin–orbit coupling, r²SCAN's mean masses were 8% off for the electrons of 12 semiconductors and 13% off for the holes of nine, which were mostly too light."}, "notes": ["A carrier's mass is the harmonic mean over directions.", "The distance to the next band is the least at one k-point, among the states within 0.1 eV of the edge.", "Spin–orbit coupling on its heavy atoms can change the masses markedly.", "The remaining notes are on the crystal's structure and ground state.", "Without spin–orbit coupling, a narrow gap in r²SCAN+rVV10 of a compound of Sb, Te, Hg or Tl can be too wide as well as too narrow.", "With spin–orbit coupling a gap in r²SCAN+rVV10 is usually too narrow, so it needn't be nearer the real one than the gap without."], "caution": "The crystal's structure or ground state is in some doubt; see the notes after the results.", "values": {"electron_mass_mₑ": 1.3, "electron_masses_by_direction_mₑ": {"along a": 0.93, "along b": 1.6, "along c": 1.9}, "electron_density_of_states_mass_mₑ": 1.9, "effective_density_of_conduction_states_at_300_K_per_cm3": 6.6e+19, "conduction_bottom_at": "Γ", "distance_to_the_next_conduction_band_eV": 0.0, "hole_mass_mₑ": 0.34, "hole_masses_by_direction_mₑ": {"along b": 0.18, "along c": 0.57, "along a": 0.62}, "hole_density_of_states_mass_mₑ": 0.37, "effective_density_of_valence_states_at_300_K_per_cm3": 5.7e+18, "valence_top_at": "Γ", "distance_to_the_next_valence_band_eV": 0.07}, "structure": {"cell": {"a": 8.122, "b": 10.736, "c": 7.233}, "sites": [["La", "4c", 0.1159, 0.25, 0.4497], ["Sc", "4a", 0, 0, 0], ["Te", "4c", 0.4699, 0.25, 0.6372], ["Te", "8d", 0.1805, 0.5607, 0.6647]], "relaxed_in": "r²SCAN+rVV10", "starting_structure": "a guess, made by putting other elements into another crystal's structure, and relaxing or resizing it with learned potentials"}, "ground_state": {"method": "r²SCAN+rVV10", "program": "dft", "energy_above_hull_meV_per_atom": 2, "magnetic_order": "none"}, "notes_on_the_results": {"notes": ["The remaining notes are on the crystal's structure and ground state.", "Learned potentials relaxed some other structures of this formula and put them higher, and DFT didn't calculate them, so one may still be lower.", "The ground state's band edges weren't searched for again with spin–orbit coupling, so its gap with that may be too wide."]}, "run_times": {"this_property": ["r²SCAN+rVV10 single point with band energies, 6 runs (20 atoms, 36 k-points): from 9 s (bands at 24 k-points) to 81 s (bands at 320 k-points) on 16 vCPUs (AMD EPYC), summing to 5.4 min.", "BoltzTraP2, band interpolation and Boltzmann transport (20 atoms, 9 bands, 606 irreducible k-points): 9 s on 4 vCPUs (Intel Xeon).", "Together these used 86 vCPU-minutes."]}}